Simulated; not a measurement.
{"material": "Fm-3m Pt(100) on Cmc2₁ Ca₃Ti₂O₇(100)", "family": "metals on semiconductors and insulators", "design": {"substrate": "Ca3Ti2O7", "film": "Pt", "fit": 1}, "method": "One abrupt interface between two stoichiometric slabs in vacuum, at 0 K, with the film strained to the substrate. Indices are on the axes of each space group's standard setting. Each crystal was relaxed beforehand in r²SCAN+rVV10 in VASP. The learned potential PET-MAD ranked its faces and endings, and with D3 chose the arrangement, and but for magnetic metals and some other magnets set the film's thinning and inner displacements and each slab's far face, which DFT holds as they are. r²SCAN+rVV10 in our DFT code (PAW, 480 eV, dipole correction) relaxed up to 6 Å on each side of the interface, and the same atoms of each slab alone, for up to three pairs of endings. The values are those of the pair with the highest work of separation less the cost of its two cuts, which is the potential's less what the bare slabs gain in DFT. Band edges are those of the unstrained bulk crystals in HSE06, plus any spin–orbit shift from r²SCAN in VASP, lined up by the atoms' potentials in each slab's middle, and followed to the interface along any field there.", "check_against_measurements": {"summary": "The barriers were compared with published measurements on 249 pairs, whatever face was measured and with a pair's two barriers related by its measured gap, and were 0.45 eV off for electrons and 0.53 for holes (root mean square), with the largest misses on wide gaps. Their differences between two substrates under one metal beat predicting none, though for electrons only narrowly without the gaps of over 5 eV, but those between two metals on one substrate didn't: they were 0.44 eV off against 0.38, though 70% of those measured at 0.2 eV or more had the right sign. The works were compared with those of 62 pairs, mostly from liquid drops on ceramics or glass and then raised by 28% (the median by which the solid metals' calculated surface energies exceed their liquids' measured surface tensions), and were 0.76 J/m² too high on average, most of all on nitrides, SiC and diamond, and their differences were worse than predicting none (1.04 against 0.54 J/m²). The dipole is unchecked. Where two metals' barriers were calculated to differ by 0.65 eV or more, the measured difference was typically a third of that, so a ranking of metals is the calculation's, and may not hold in real contacts. The 25 electron barriers that were calculated at 0.6 eV or less, with 1.5 eV or more for holes, were 0.5 eV too low on average. About a fifth of the library was added after this comparison: most of its magnets, ordered alloys and semimetals, every crystal of over 24 atoms, and those with Pr, Nd or a noble gas. Eleven electron barriers with those metals, seven of them Cr's, were then 0.77 eV off, or 0.43 without Cr on BN, which was 2.2 eV too low. Three more were stopped unfinished.", "properties": {"electron barrier": {"bar": "missed, with an error in a change of substrate of 0.63 eV, against a bar of 0.40 and 1.31 for predicting no change", "least_change_taken_as_resolved": "0.65 eV"}, "hole barrier": {"bar": "missed, with an error in a change of substrate of 0.80 eV, against a bar of 0.40 and 1.71 for predicting no change", "least_change_taken_as_resolved": "0.8 eV"}}, "failed": {"a barrier's change between two metals on one substrate": "an error of 0.44 eV, against a bar of 0.40 and 0.38 for predicting no change", "work of separation": "an error in a change of 1.04 J/m², against a bar of 0.45 and 0.54 for predicting no change"}}, "known_limit": "Against measurements of liquid metals on crystals with a gap, this method's works of separation did worse than predicting no change. They are those of ideal, clean faces, and can be many times the measured ones, above all on diamond, SiC and nitrides. Our DFT code often warns that a k-mesh, which is shifted off Γ, lacks the crystal's symmetry. For 107 bulk crystals with that warning, the HSE06 gaps were within 0.1 eV of VASP's. Its effect on the slabs is untested.", "warnings": ["Nothing tests how far the two crystals would react in time, or whether this interface could be grown. Other faces, endings or oxygen contents can give very different values."], "substrate": {"formula": "Ca3Ti2O7", "space_group": "Cmc2_1", "lattice_lengths_A": [19.41, 5.4, 5.436], "face": "(100)", "cells_in_the_ending": 1, "outer_planes_before_relaxing": "Ca₂O₂, Ti₂O₂ at 1.8 Å, O₂ at 2.2 Å", "on_the_relaxed_bare_face": "each element's outermost atom lies at a depth of 0.0 Å for O, 0.2 Å for Ca and 1.9 Å for Ti", "hse06_gap_eV": 4.03, "r2scan_rvv10_gap_without_spin_orbit_coupling_eV": 2.87, "spin_orbit_coupling_included": false, "bare_ionisation_energy_eV": 5.39, "bare_electron_affinity_eV": 1.35}, "film": {"formula": "Pt", "space_group": "Fm-3m", "lattice_lengths_A": [3.935, 3.935, 3.935], "face": "(100)", "cells_in_the_ending": 1, "outer_planes_before_relaxing": "Pt, Pt at 2.0 Å", "note": "The lattice lengths are the unstrained crystal's, and the bare levels the strained film's.", "bare_work_function_eV": 5.86}, "fit": "4 cells of Pt(100) on 1 of Ca₃Ti₂O₇(100), with [01-1] along [010], in 29.4 Å² and 72 atoms; the film is strained by −2.3% and −3.0% in the plane and +3.9% along its normal", "values": {"electron_barrier_eV": 0.83, "hole_barrier_eV": 3.2, "work_of_separation_J_per_m2": 1.55, "shortest_distance_across_A": 2.12, "interface_dipole_eV": 3.68}, "standard_errors": {}, "definitions": {"electron_barrier_eV": "The substrate's conduction edge less the Fermi level.", "hole_barrier_eV": "The Fermi level less the substrate's valence edge.", "work_of_separation_J_per_m2": "The energy to part the interface into two relaxed slabs, with the film still strained.", "shortest_distance_across_A": "The shortest distance between an atom of the substrate and one of the film.", "interface_dipole_eV": "How far joining raises the film's levels against the substrate's, from where a common vacuum level puts them."}, "search": ["the learned potential PET-MAD, with D3's dispersion, relaxed 32 placings, and has a work of separation of 1.56 J/m² for this one", "Ca₃Ti₂O₇ ends, before relaxing and in one cell of its face, in Ca₂O₂, Ti₂O₂ at 1.8 Å, O₂ at 2.2 Å"], "other_endings": [], "bonding": "shortest distance across 2.12 Å (Pt–O, the film's atom first); contacts within 1.17 times their covalent radii and 0.7 Å of both atoms' shortest: Pt–O 6.8 per nm² at 2.12 Å, Pt–Ca 6.8 per nm² at 2.75 Å", "structure": {"cell_A": [[5.4, 0.0, 0.0], [0.0, 5.436, 0.0], [0.0, 0.0, 43.2]], "symbols": "O O Ca Ca O O Ti Ti O O Ca Ca O O O O Ti Ti O O Ca Ca O O O O Ca Ca O O Ti Ti O O Ca Ca O O O O Ti Ti O O Ca Ca O O Pt Pt Pt Pt Pt Pt Pt Pt Pt Pt Pt Pt Pt Pt Pt Pt Pt Pt Pt Pt Pt Pt Pt Pt", "substrate_atoms": 48, "positions_from_the_learned_potential_A": [[1.7, 2.78, 6.68], [3.7, 0.07, 6.68], [1.46, 0.46, 6.89], [3.95, 3.18, 6.89], [0.25, 4.52, 8.3], [5.15, 1.8, 8.3], [1.35, 2.98, 8.53], [4.05, 0.26, 8.54], [2.46, 1.29, 8.84], [2.95, 4.01, 8.84], [4.04, 2.73, 10.5], [1.36, 0.01, 10.5], [4.43, 0.29, 10.48], [0.97, 3.01, 10.48], [2.91, 4.06, 12.11], [2.49, 1.34, 12.11], [4.05, 0.23, 12.4], [1.35, 2.95, 12.4], [5.19, 1.77, 12.64], [0.21, 4.49, 12.64], [4.01, 3.12, 14.11], [1.39, 0.41, 14.11], [3.71, 0.1, 14.31], [1.69, 2.82, 14.31], [4.39, 2.82, 16.34], [1.01, 0.1, 16.34], [4.09, 0.41, 16.54], [1.31, 3.12, 16.54], [2.91, 4.49, 18.01], [2.49, 1.77, 18.01], [4.05, 2.95, 18.25], [1.35, 0.23, 18.25], [5.19, 1.34, 18.54], [0.21, 4.06, 18.54], [1.33, 2.73, 20.17], [4.07, 0.01, 20.17], [1.73, 0.29, 20.18], [3.67, 3.01, 20.17], [0.21, 4.06, 21.82], [5.18, 1.34, 21.81], [1.36, 0.22, 22.09], [4.04, 2.94, 22.09], [2.49, 1.76, 22.32], [2.91, 4.48, 22.32], [1.31, 3.12, 23.77], [4.09, 0.4, 23.78], [1.04, 0.1, 23.99], [4.36, 2.81, 23.99], [0.01, 1.49, 36.52], [4.06, 2.85, 34.53], [0.01, 1.49, 32.49], [4.04, 2.85, 30.49], [5.33, 1.59, 28.44], [3.96, 2.99, 26.04], [2.71, 1.49, 36.52], [1.36, 2.85, 34.53], [2.71, 1.49, 32.49], [1.35, 2.85, 30.43], [2.61, 1.41, 28.36], [1.28, 2.93, 26.54], [0.01, 4.21, 36.52], [4.06, 0.13, 34.53], [0.01, 4.21, 32.49], [4.06, 0.13, 30.43], [0.08, 4.31, 28.44], [4.13, 0.21, 26.54], [2.71, 4.21, 36.52], [1.36, 0.13, 34.53], [2.71, 4.21, 32.49], [1.37, 0.13, 30.49], [2.8, 4.13, 28.36], [1.45, 0.27, 26.04]], "relaxed_positions_A": [[1.7, 2.78, 6.68], [3.7, 0.07, 6.68], [1.46, 0.46, 6.89], [3.95, 3.18, 6.89], [0.25, 4.52, 8.3], [5.15, 1.8, 8.3], [1.35, 2.98, 8.53], [4.05, 0.26, 8.54], [2.46, 1.29, 8.84], [2.95, 4.01, 8.84], [4.04, 2.73, 10.5], [1.36, 0.01, 10.5], [4.43, 0.29, 10.48], [0.97, 3.01, 10.48], [2.91, 4.06, 12.11], [2.49, 1.34, 12.11], [4.05, 0.23, 12.4], [1.35, 2.95, 12.4], [5.19, 1.77, 12.64], [0.21, 4.49, 12.64], [4.01, 3.12, 14.11], [1.39, 0.41, 14.11], [3.71, 0.1, 14.31], [1.69, 2.82, 14.31], [4.39, 2.82, 16.34], [1.01, 0.1, 16.34], [4.09, 0.41, 16.54], [1.31, 3.12, 16.54], [2.91, 4.49, 18.01], [2.49, 1.77, 18.01], [4.05, 2.95, 18.25], [1.35, 0.23, 18.25], [5.19, 1.34, 18.54], [0.21, 4.06, 18.54], [1.33, 2.72, 20.17], [4.07, 0.0, 20.17], [1.73, 0.29, 20.17], [3.67, 3.01, 20.17], [0.22, 4.05, 21.81], [5.18, 1.34, 21.81], [1.36, 0.23, 22.09], [4.04, 2.95, 22.09], [2.48, 1.78, 22.32], [2.92, 4.49, 22.32], [1.31, 3.13, 23.79], [4.09, 0.41, 23.79], [1.03, 0.1, 23.99], [4.37, 2.82, 23.99], [0.0, 1.45, 36.49], [4.05, 2.8, 34.5], [0.01, 1.44, 32.46], [4.05, 2.8, 30.44], [5.4, 1.46, 28.4], [4.0, 2.86, 26.08], [2.7, 1.45, 36.49], [1.35, 2.8, 34.5], [2.71, 1.44, 32.46], [1.35, 2.8, 30.38], [2.7, 1.44, 28.35], [1.31, 2.83, 26.52], [0.0, 4.16, 36.49], [4.05, 0.09, 34.5], [0.01, 4.16, 32.46], [4.06, 0.08, 30.38], [0.01, 4.17, 28.4], [4.1, 0.11, 26.52], [2.7, 4.16, 36.49], [1.35, 0.09, 34.5], [2.71, 4.16, 32.46], [1.37, 0.09, 30.44], [2.71, 4.16, 28.35], [1.41, 0.14, 26.07]], "largest_force_eV_per_A": 0.056}, "run_times": ["structure search with the learned potential PET-MAD and D3 (72 atoms): 146 s on 16 vCPUs (AMD EPYC).", "r²SCAN+rVV10 potentials and edges of a bulk crystal in our DFT code (24 atoms): 9 s on 16 vCPUs (AMD EPYC).", "HSE06 band edges of a bulk crystal in our DFT code (24 atoms): 19 s on 60 vCPUs (AMD EPYC).", "r²SCAN+rVV10 relaxation of a slab in our DFT code, 3 runs (24 to 72 atoms): 24 to 212 s each on 16 vCPUs (AMD EPYC).", "r²SCAN+rVV10 single point of a slab in our DFT code, 3 runs (24 to 72 atoms): 24 to 102 s each on 16 vCPUs (AMD EPYC)."]}